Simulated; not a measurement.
{"material": "C2/c Li₃TaO₄(001) on C2/c SrGa₄O₇(100)", "family": "junctions of semiconductors and insulators", "design": {"substrate": "SrGa4O7", "film": "Li3TaO4", "fit": 1}, "method": "One abrupt interface between two stoichiometric slabs in vacuum, at 0 K, with the film strained to the substrate. Indices are on the axes of each space group's standard setting. Each crystal was relaxed beforehand in r²SCAN+rVV10 in VASP. The learned potential PET-MAD ranked its faces and endings, and with D3 chose the arrangement, and but for magnetic metals and some other magnets set the film's thinning and inner displacements and each slab's far face, which DFT holds as they are. r²SCAN+rVV10 in our DFT code (PAW, 480 eV, dipole correction) relaxed up to 6 Å on each side of the interface, and the same atoms of each slab alone, for up to three pairs of endings. The values are those of the pair with the highest work of separation less the cost of its two cuts, which is the potential's less what the bare slabs gain in DFT. Band edges are those of the unstrained bulk crystals in HSE06, plus any spin–orbit shift from r²SCAN in VASP, lined up by the atoms' potentials in each slab's middle, and followed to the interface along any field there.", "check_against_measurements": {"summary": "The valence offsets were compared with published measurements on 103 pairs, whatever face was measured, and the conduction offsets on 40, many of them derived from measured gaps. They were 0.91 and 0.93 eV off (root mean square). Half of the valence offsets were within 0.38 eV, but 19 missed by over 1 eV, and the worst by 3.9 eV. Sorted afterwards, those with a face that is said to be made neutral by a partly filled plane, or with a warning of a field, did no better than predicting no change, and those with a gap of over 6 eV were about 1.2 eV off. The work and the dipole are unchecked. About a fifth of the library was added after this comparison: most of its magnets, ordered alloys and semimetals, every crystal of over 24 atoms, and those with Pr, Nd or a noble gas.", "properties": {"valence offset": {"bar": "missed, with a mean error in a change of 0.92 eV, against a bar of 0.35 and 1.76 for predicting no change", "least_change_taken_as_resolved": "0.95 eV"}, "conduction offset": {"bar": "missed, with a mean error in a change of 0.70 eV, against a bar of 0.35 and 1.42 for predicting no change", "least_change_taken_as_resolved": "0.95 eV"}}}, "warnings": ["Only those faces of Li₃TaO₄ that have small cells were tried, so it may have one of lower energy.", "Nothing tests how far the two crystals would react in time, or whether this interface could be grown. Other faces, endings or oxygen contents can give very different values."], "substrate": {"formula": "SrGa4O7", "space_group": "C2/c", "lattice_lengths_A": [13.459, 9.214, 5.705], "face": "(100)", "cells_in_the_ending": 1, "outer_planes_before_relaxing": "Ga₂O₄, Ga₂O₂ at 0.8 Å, Ga₂O₂ at 2.7 Å", "on_the_relaxed_bare_face": "each element's outermost atom lies at a depth of 0.0 Å for O, 0.4 Å for Ga and 4.9 Å for Sr", "hse06_gap_eV": 4.37, "r2scan_rvv10_gap_without_spin_orbit_coupling_eV": 3.16, "spin_orbit_coupling_included": true, "bare_ionisation_energy_eV": 8.58, "bare_electron_affinity_eV": 4.2}, "film": {"formula": "Li3TaO4", "space_group": "C2/c", "lattice_lengths_A": [8.431, 8.459, 9.246], "face": "(001)", "cells_in_the_ending": 1, "outer_planes_before_relaxing": "Li₃TaO₄, Li₃TaO₄ at 2.1 Å", "on_the_relaxed_bare_face": "each element's outermost atom lies at a depth of 0.0 Å for O, 0.1 Å for Li and 0.7 Å for Ta", "note": "The lattice lengths are the unstrained crystal's, and the bare levels the strained film's.", "hse06_gap_eV": 6.16, "r2scan_rvv10_gap_without_spin_orbit_coupling_eV": 5.12, "spin_orbit_coupling_included": true, "bare_ionisation_energy_eV": 7.67, "bare_electron_affinity_eV": 1.52}, "fit": "3 cells of Li₃TaO₄(001) on 2 of SrGa₄O₇(100), with [1-10] along [001], in 105.1 Å² and 384 atoms; the film is strained by +2.9% and −4.5% in the plane and +0.8% along its normal", "values": {"valence_offset_eV": -0.54, "conduction_offset_eV": 1.24, "work_of_separation_J_per_m2": 1.79, "shortest_distance_across_A": 1.85, "interface_dipole_eV": -1.44, "alignment": "straddling (type I), with the lower conduction edge in SrGa₄O₇ and the higher valence edge in SrGa₄O₇"}, "standard_errors": {"work_of_separation_J_per_m2": 0.01, "valence_offset_eV": 0.05, "conduction_offset_eV": 0.05, "interface_dipole_eV": 0.02}, "definitions": {"valence_offset_eV": "The film's valence edge less the substrate's.", "conduction_offset_eV": "The film's conduction edge less the substrate's.", "work_of_separation_J_per_m2": "The energy to part the interface into two relaxed slabs, with the film still strained.", "shortest_distance_across_A": "The shortest distance between an atom of the substrate and one of the film.", "interface_dipole_eV": "How far joining raises the film's levels against the substrate's, from where a common vacuum level puts them.", "standard_errors": "Rough allowances for tied endings, a field in a slab, charge in r²SCAN's bands or a semimetal's gap on the k-mesh. They aren't statistical, and leave out the method's own error."}, "search": ["the learned potential PET-MAD, with D3's dispersion, relaxed 128 placings of 6 pairs of endings, and has a work of separation of 1.81 J/m² for this one", "SrGa₄O₇ ends, before relaxing and in one cell of its face, in Ga₂O₄, Ga₂O₂ at 0.8 Å, Ga₂O₂ at 2.7 Å", "Li₃TaO₄ ends, before relaxing and in one cell of its face, in Li₃TaO₄, Li₃TaO₄ at 2.1 Å"], "other_endings": ["in the same DFT with Li₃TaO₄ ending in Li₃TaO₄, Li₃TaO₄ at 2.2 Å, which ranks 0.04 J/m² behind: valence offset −0.64 eV, conduction offset +1.14 eV, dipole −1.41 eV and work of separation 1.77 J/m², with a bare ionisation energy of 7.81 eV for Li₃TaO₄ and O–Ga nearest across (its joined cell's furthest atom, of Li, moved 0.83 Å)", "in the same DFT with SrGa₄O₇ ending in Sr₂O₂, Ga₂O₄ at 1.5 Å, Ga₂O₂ at 2.3 Å, which ranks 0.73 J/m² behind: valence offset −0.49 eV, conduction offset +1.29 eV, dipole +1.84 eV and work of separation 1.05 J/m², with a bare ionisation energy of 5.34 eV for SrGa₄O₇ and Li–O nearest across (its joined cell's furthest atom, of Li, moved 1.25 Å; less sure, for a rearranged joined cell and the start of a reaction or of mixing)", "another pair of endings ties with the first, in this ranking or in the potential's alone, so its values could have come first"], "bonding": "shortest distance across 1.85 Å (O–Ga, the film's atom first); contacts within 1.17 times their covalent radii and 0.7 Å of both atoms' shortest: O–Ga 3.8 per nm² at 1.85–1.93 Å, Li–O 5.7 per nm² at 1.88–1.99 Å, Ta–O 1.9 per nm² at 2.05–2.10 Å", "structure": {"cell_A": [[5.705, 0.0, 0.0], [0.0, 18.427, 0.0], [0.0, 0.0, 53.76]], "symbols": "Sr Sr O O O O Ga Ga O O Ga Ga O O O O Ga Ga O O Ga Ga O O Sr Sr O O O O Ga Ga O O Ga Ga O O O O Ga Ga O O Ga Ga O O Sr Sr O O O O Ga Ga O O Ga Ga O O O O Ga Ga O O Ga Ga O O Sr Sr O O O O Ga Ga O O Ga Ga O O O O Ga Ga O O Ga Ga O O Sr Sr O O O O Ga Ga O O Ga Ga O O O O Ga Ga O O Ga Ga O O Sr Sr O O O O Ga Ga O O Ga Ga O O O O Ga Ga O O Ga Ga O O O Li O Ta Li O O Li Li O O Li Ta O Li O O Li O Ta Li O O Li Li O O Li Ta O Li O O Li O Ta Li O O Li Li O O Li Ta O Li O O Li O Ta Li O O Li Li O O Li Ta O Li O O Li O Ta Li O O Li Li O O Li Ta O Li O O Li O Ta Li O O Li Li O O Li Ta O Li O O Li O Ta Li O O Li Li O O Li Ta O Li O O Li O Ta Li O O Li Li O O Li Ta O Li O O Li O Ta Li O O Li Li O O Li Ta O Li O O Li O Ta Li O O Li Li O O Li Ta O Li O O Li O Ta Li O O Li Li O O Li Ta O Li O O Li O Ta Li O O Li Li O O Li Ta O Li O O Li O Ta Li O O Li Li O O Li Ta O Li O O Li O Ta Li O O Li Li O O Li Ta O Li O O Li O Ta Li O O Li Li O O Li Ta O Li O", "substrate_atoms": 144, "positions_from_the_learned_potential_A": [[5.21, 7.0, 7.62], [2.35, 2.21, 7.62], [4.0, 9.19, 7.28], [1.14, 0.02, 7.29], [0.57, 5.06, 8.54], [3.42, 4.14, 8.54], [2.52, 8.66, 8.38], [5.36, 0.55, 8.39], [2.92, 6.91, 8.57], [0.07, 2.3, 8.57], [2.23, 5.38, 9.24], [5.08, 3.83, 9.24], [0.17, 8.38, 9.53], [3.03, 0.83, 9.53], [2.02, 5.16, 11.07], [4.87, 4.06, 11.07], [0.3, 8.4, 11.36], [3.15, 0.81, 11.35], [5.37, 6.83, 12.06], [2.52, 2.38, 12.05], [0.36, 5.19, 12.0], [3.21, 4.03, 12.0], [1.96, 8.78, 12.04], [4.82, 0.44, 12.04], [0.63, 1.73, 13.54], [3.49, 7.49, 13.54], [0.63, 4.28, 13.54], [3.49, 4.94, 13.54], [2.16, 0.44, 15.05], [5.01, 8.78, 15.05], [3.89, 4.05, 15.09], [1.03, 5.16, 15.09], [4.53, 2.37, 15.11], [1.68, 6.84, 15.11], [3.82, 0.81, 15.72], [0.97, 8.4, 15.72], [2.22, 4.02, 15.98], [5.07, 5.2, 15.98], [3.72, 0.59, 17.58], [0.87, 8.62, 17.58], [2.13, 3.79, 17.84], [4.98, 5.42, 17.84], [1.41, 2.24, 18.46], [4.27, 6.98, 18.46], [2.06, 0.56, 18.48], [4.91, 8.66, 18.48], [3.79, 4.17, 18.51], [0.93, 5.04, 18.51], [2.46, 6.34, 20.02], [5.31, 2.88, 20.02], [2.46, 8.88, 20.02], [5.31, 0.33, 20.02], [4.0, 5.04, 21.59], [1.13, 4.16, 21.69], [5.61, 8.65, 21.58], [2.73, 0.57, 21.58], [0.62, 6.99, 21.6], [3.44, 2.23, 21.53], [5.65, 5.46, 22.26], [2.83, 3.77, 22.23], [3.96, 8.56, 22.5], [1.06, 0.64, 22.46], [5.61, 5.23, 24.16], [2.84, 3.9, 24.13], [3.74, 8.32, 24.37], [0.88, 0.74, 24.33], [3.15, 6.65, 24.88], [0.22, 2.45, 24.94], [3.98, 5.08, 25.05], [1.16, 4.05, 24.84], [5.38, 8.95, 25.03], [2.54, 0.46, 24.94], [5.21, 16.21, 7.62], [2.35, 11.43, 7.62], [4.0, 18.41, 7.28], [1.14, 9.23, 7.29], [0.57, 14.27, 8.54], [3.42, 13.36, 8.54], [2.52, 17.87, 8.38], [5.36, 9.76, 8.39], [2.92, 16.12, 8.57], [0.07, 11.51, 8.57], [2.23, 14.59, 9.24], [5.08, 13.05, 9.24], [0.17, 17.59, 9.53], [3.03, 10.04, 9.53], [2.02, 14.37, 11.07], [4.87, 13.27, 11.07], [0.3, 17.61, 11.36], [3.15, 10.03, 11.35], [5.37, 16.05, 12.06], [2.52, 11.59, 12.05], [0.36, 14.4, 12.0], [3.21, 13.24, 12.0], [1.96, 17.99, 12.04], [4.82, 9.65, 12.04], [0.63, 10.94, 13.54], [3.49, 16.7, 13.54], [0.63, 13.49, 13.54], [3.49, 14.15, 13.54], [2.16, 9.65, 15.05], [5.01, 17.99, 15.05], [3.89, 13.26, 15.09], [1.03, 14.38, 15.09], [4.53, 11.58, 15.11], [1.68, 16.06, 15.11], [3.82, 10.03, 15.72], [0.97, 17.61, 15.72], [2.22, 13.23, 15.98], [5.07, 14.41, 15.98], [3.72, 9.8, 17.58], [0.87, 17.84, 17.58], [2.13, 13.01, 17.84], [4.98, 14.63, 17.84], [1.41, 11.45, 18.46], [4.27, 16.19, 18.46], [2.06, 9.77, 18.48], [4.91, 17.87, 18.48], [3.79, 13.38, 18.51], [0.93, 14.26, 18.51], [2.46, 15.55, 20.02], [5.31, 12.09, 20.02], [2.46, 18.1, 20.02], [5.31, 9.54, 20.02], [4.05, 14.2, 21.51], [1.21, 13.42, 21.47], [5.58, 17.89, 21.59], [2.77, 9.72, 21.61], [0.61, 16.25, 21.48], [3.49, 11.38, 21.54], [0.01, 14.67, 22.09], [2.85, 12.95, 22.13], [3.93, 17.87, 22.45], [1.09, 9.79, 22.46], [0.01, 14.56, 23.95], [2.84, 13.17, 23.99], [3.72, 17.65, 24.31], [0.97, 10.12, 24.32], [3.09, 15.98, 24.67], [0.3, 11.77, 24.66], [4.0, 14.45, 24.64], [1.16, 13.33, 24.76], [5.38, 18.0, 24.97], [2.58, 9.58, 24.92], [2.87, 15.73, 46.48], [1.1, 16.4, 46.39], [5.54, 11.72, 46.42], [3.98, 17.06, 45.78], [1.05, 13.1, 45.86], [2.83, 12.38, 45.78], [5.41, 15.19, 45.7], [3.8, 14.07, 46.07], [2.71, 15.36, 43.58], [4.16, 16.76, 43.87], [1.17, 13.7, 43.82], [2.54, 12.31, 43.74], [0.01, 15.16, 43.81], [1.21, 16.61, 43.65], [5.7, 12.04, 43.45], [4.1, 13.86, 43.58], [5.45, 15.15, 41.75], [4.01, 16.81, 41.66], [2.7, 12.29, 41.7], [3.9, 13.75, 41.61], [1.41, 16.77, 41.64], [2.69, 15.19, 41.54], [5.47, 12.28, 41.51], [1.19, 13.73, 41.52], [5.52, 15.28, 39.64], [4.17, 13.63, 39.65], [1.22, 16.89, 39.57], [2.68, 15.52, 39.55], [5.53, 12.0, 39.53], [4.14, 16.88, 39.51], [2.67, 12.11, 39.45], [1.2, 13.62, 39.43], [5.58, 12.3, 37.58], [4.11, 13.81, 37.55], [2.65, 15.18, 37.5], [1.26, 13.92, 37.47], [4.1, 16.54, 37.45], [5.56, 15.17, 37.43], [2.61, 12.29, 37.36], [1.26, 16.78, 37.37], [5.57, 12.19, 35.5], [1.31, 13.62, 35.49], [4.08, 16.89, 35.47], [5.32, 15.25, 35.39], [2.88, 12.19, 35.39], [4.09, 13.63, 35.32], [2.77, 15.27, 35.3], [1.32, 16.89, 35.3], [2.6, 12.1, 33.41], [1.16, 13.73, 33.4], [5.54, 15.37, 33.38], [1.04, 16.8, 33.32], [4.31, 13.74, 33.32], [5.55, 12.1, 33.24], [2.62, 15.37, 33.21], [4.06, 16.8, 33.21], [2.66, 12.16, 31.34], [1.34, 16.69, 31.36], [4.06, 13.78, 31.31], [5.5, 12.36, 31.27], [2.67, 15.04, 31.26], [1.28, 13.78, 31.25], [5.52, 15.13, 31.27], [4.1, 16.62, 31.16], [2.77, 15.34, 29.32], [1.28, 16.88, 29.23], [5.45, 12.15, 29.27], [4.06, 16.96, 29.22], [1.21, 13.34, 29.33], [2.69, 12.14, 29.1], [5.57, 15.11, 29.06], [4.07, 13.63, 29.24], [2.77, 15.67, 26.55], [4.29, 16.63, 27.29], [1.39, 13.92, 26.54], [2.43, 11.86, 27.09], [0.08, 15.24, 27.21], [1.25, 16.67, 27.11], [5.37, 11.81, 26.49], [4.4, 14.07, 26.41], [2.87, 9.58, 46.48], [1.1, 10.26, 46.39], [5.54, 5.57, 46.42], [3.98, 10.92, 45.78], [1.05, 6.96, 45.86], [2.83, 6.23, 45.78], [5.41, 9.05, 45.7], [3.8, 7.93, 46.07], [2.71, 9.22, 43.58], [4.16, 10.62, 43.87], [1.17, 7.56, 43.82], [2.54, 6.17, 43.74], [0.01, 9.01, 43.81], [1.21, 10.47, 43.65], [5.7, 5.9, 43.45], [4.1, 7.72, 43.58], [5.45, 9.0, 41.75], [4.01, 10.66, 41.66], [2.7, 6.15, 41.7], [3.9, 7.6, 41.61], [1.41, 10.62, 41.64], [2.69, 9.05, 41.54], [5.47, 6.14, 41.51], [1.19, 7.59, 41.52], [5.52, 9.14, 39.64], [4.17, 7.49, 39.65], [1.22, 10.74, 39.57], [2.68, 9.38, 39.55], [5.53, 5.86, 39.53], [4.14, 10.74, 39.51], [2.67, 5.97, 39.45], [1.2, 7.48, 39.43], [5.58, 6.16, 37.58], [4.11, 7.67, 37.55], [2.65, 9.04, 37.5], [1.26, 7.78, 37.47], [4.1, 10.4, 37.45], [5.56, 9.03, 37.43], [2.61, 6.15, 37.36], [1.26, 10.64, 37.37], [5.57, 6.05, 35.5], [1.31, 7.48, 35.49], [4.08, 10.75, 35.47], [5.32, 9.11, 35.39], [2.88, 6.05, 35.39], [4.09, 7.48, 35.32], [2.77, 9.12, 35.3], [1.32, 10.75, 35.3], [2.6, 5.96, 33.41], [1.16, 7.58, 33.4], [5.54, 9.22, 33.38], [1.04, 10.66, 33.32], [4.31, 7.59, 33.32], [5.55, 5.96, 33.24], [2.62, 9.23, 33.21], [4.06, 10.66, 33.21], [2.65, 6.12, 31.3], [1.3, 10.57, 31.37], [4.04, 7.66, 31.27], [5.51, 6.34, 31.22], [2.66, 8.95, 31.23], [1.28, 7.66, 31.19], [5.51, 9.06, 31.12], [4.03, 10.56, 31.16], [2.68, 9.26, 29.32], [1.2, 10.68, 29.09], [5.49, 5.95, 29.12], [4.1, 10.85, 29.16], [1.27, 7.42, 29.14], [2.69, 5.95, 29.01], [5.43, 9.26, 29.09], [4.06, 7.67, 29.07], [2.64, 9.29, 26.86], [4.06, 10.62, 27.23], [1.19, 7.69, 27.2], [2.7, 6.71, 26.84], [5.59, 9.0, 27.07], [1.06, 10.55, 27.06], [0.07, 6.14, 27.16], [4.12, 7.8, 27.17], [2.87, 3.44, 46.48], [1.1, 4.12, 46.39], [5.54, 17.86, 46.42], [3.98, 4.77, 45.78], [1.05, 0.82, 45.86], [2.83, 0.09, 45.78], [5.41, 2.9, 45.7], [3.8, 1.79, 46.07], [2.71, 3.07, 43.58], [4.16, 4.48, 43.87], [1.17, 1.42, 43.82], [2.54, 0.03, 43.74], [0.01, 2.87, 43.81], [1.21, 4.32, 43.65], [5.7, 18.18, 43.45], [4.1, 1.57, 43.58], [5.45, 2.86, 41.75], [4.01, 4.52, 41.66], [2.7, 0.01, 41.7], [3.9, 1.46, 41.61], [1.41, 4.48, 41.64], [2.69, 2.9, 41.54], [5.47, 18.42, 41.51], [1.19, 1.44, 41.52], [5.52, 3.0, 39.64], [4.17, 1.35, 39.65], [1.22, 4.6, 39.57], [2.68, 3.24, 39.55], [5.53, 18.14, 39.53], [4.14, 4.59, 39.51], [2.67, 18.25, 39.45], [1.2, 1.33, 39.43], [5.58, 0.02, 37.58], [4.11, 1.52, 37.55], [2.65, 2.9, 37.5], [1.26, 1.64, 37.47], [4.1, 4.25, 37.45], [5.56, 2.89, 37.43], [2.61, 0.0, 37.36], [1.26, 4.5, 37.37], [5.57, 18.34, 35.5], [1.31, 1.34, 35.49], [4.08, 4.61, 35.47], [5.32, 2.97, 35.39], [2.88, 18.33, 35.39], [4.09, 1.34, 35.32], [2.77, 2.98, 35.3], [1.32, 4.61, 35.3], [2.6, 18.24, 33.41], [1.16, 1.44, 33.4], [5.54, 3.08, 33.38], [1.04, 4.52, 33.32], [4.31, 1.45, 33.32], [5.55, 18.24, 33.24], [2.62, 3.09, 33.21], [4.06, 4.52, 33.21], [2.65, 18.37, 31.35], [1.32, 4.42, 31.34], [4.07, 1.57, 31.26], [5.52, 0.16, 31.26], [2.66, 2.83, 31.21], [1.29, 1.54, 31.17], [5.52, 2.94, 31.13], [4.06, 4.45, 31.01], [2.72, 3.11, 29.23], [1.23, 4.58, 29.16], [5.5, 18.17, 29.32], [4.08, 4.72, 29.07], [1.23, 1.05, 29.2], [2.74, 18.24, 29.23], [5.47, 3.16, 28.9], [4.08, 1.38, 29.13], [2.63, 2.84, 27.23], [4.19, 4.44, 26.86], [1.17, 1.38, 27.32], [2.62, 0.23, 26.82], [5.57, 2.63, 27.01], [1.2, 4.25, 26.67], [5.61, 18.1, 26.84], [4.09, 1.54, 27.14]], "relaxed_positions_A": [[5.21, 7.0, 7.62], [2.35, 2.21, 7.62], [4.0, 9.19, 7.28], [1.14, 0.02, 7.29], [0.57, 5.06, 8.54], [3.42, 4.14, 8.54], [2.52, 8.66, 8.38], [5.36, 0.55, 8.39], [2.92, 6.91, 8.57], [0.07, 2.3, 8.57], [2.23, 5.38, 9.24], [5.08, 3.83, 9.24], [0.17, 8.38, 9.53], [3.03, 0.83, 9.53], [2.02, 5.16, 11.07], [4.87, 4.06, 11.07], [0.3, 8.4, 11.36], [3.15, 0.81, 11.35], [5.37, 6.83, 12.06], [2.52, 2.38, 12.05], [0.36, 5.19, 12.0], [3.21, 4.03, 12.0], [1.96, 8.78, 12.04], [4.82, 0.44, 12.04], [0.63, 1.73, 13.54], [3.49, 7.49, 13.54], [0.63, 4.28, 13.54], [3.49, 4.94, 13.54], [2.16, 0.44, 15.05], [5.01, 8.78, 15.05], [3.89, 4.05, 15.09], [1.03, 5.16, 15.09], [4.53, 2.37, 15.11], [1.68, 6.84, 15.11], [3.82, 0.81, 15.72], [0.97, 8.4, 15.72], [2.22, 4.02, 15.98], [5.07, 5.2, 15.98], [3.72, 0.59, 17.58], [0.87, 8.62, 17.58], [2.13, 3.79, 17.84], [4.98, 5.42, 17.84], [1.41, 2.24, 18.46], [4.27, 6.98, 18.46], [2.06, 0.56, 18.48], [4.91, 8.66, 18.48], [3.79, 4.17, 18.51], [0.93, 5.04, 18.51], [2.46, 6.34, 20.02], [5.31, 2.88, 20.02], [2.46, 8.88, 20.02], [5.31, 0.33, 20.02], [4.0, 5.03, 21.57], [1.13, 4.16, 21.68], [5.61, 8.65, 21.58], [2.72, 0.57, 21.58], [0.61, 6.99, 21.59], [3.44, 2.22, 21.53], [5.64, 5.46, 22.25], [2.83, 3.77, 22.22], [3.96, 8.56, 22.49], [1.05, 0.65, 22.46], [5.6, 5.21, 24.14], [2.84, 3.9, 24.12], [3.74, 8.33, 24.36], [0.87, 0.74, 24.32], [3.15, 6.66, 24.86], [0.22, 2.44, 24.94], [3.97, 5.08, 25.05], [1.16, 4.04, 24.82], [5.38, 8.96, 25.03], [2.54, 0.45, 24.93], [5.21, 16.21, 7.62], [2.35, 11.43, 7.62], [4.0, 18.41, 7.28], [1.14, 9.23, 7.29], [0.57, 14.27, 8.54], [3.42, 13.36, 8.54], [2.52, 17.87, 8.38], [5.36, 9.76, 8.39], [2.92, 16.12, 8.57], [0.07, 11.51, 8.57], [2.23, 14.59, 9.24], [5.08, 13.05, 9.24], [0.17, 17.59, 9.53], [3.03, 10.04, 9.53], [2.02, 14.37, 11.07], [4.87, 13.27, 11.07], [0.3, 17.61, 11.36], [3.15, 10.03, 11.35], [5.37, 16.05, 12.06], [2.52, 11.59, 12.05], [0.36, 14.4, 12.0], [3.21, 13.24, 12.0], [1.96, 17.99, 12.04], [4.82, 9.65, 12.04], [0.63, 10.94, 13.54], [3.49, 16.7, 13.54], [0.63, 13.49, 13.54], [3.49, 14.15, 13.54], [2.16, 9.65, 15.05], [5.01, 17.99, 15.05], [3.89, 13.26, 15.09], [1.03, 14.38, 15.09], [4.53, 11.58, 15.11], [1.68, 16.06, 15.11], [3.82, 10.03, 15.72], [0.97, 17.61, 15.72], [2.22, 13.23, 15.98], [5.07, 14.41, 15.98], [3.72, 9.8, 17.58], [0.87, 17.84, 17.58], [2.13, 13.01, 17.84], [4.98, 14.63, 17.84], [1.41, 11.45, 18.46], [4.27, 16.19, 18.46], [2.06, 9.77, 18.48], [4.91, 17.87, 18.48], [3.79, 13.38, 18.51], [0.93, 14.26, 18.51], [2.46, 15.55, 20.02], [5.31, 12.09, 20.02], [2.46, 18.1, 20.02], [5.31, 9.54, 20.02], [4.06, 14.2, 21.5], [1.22, 13.43, 21.45], [5.58, 17.89, 21.58], [2.77, 9.72, 21.61], [0.6, 16.26, 21.47], [3.47, 11.37, 21.53], [0.01, 14.68, 22.08], [2.85, 12.95, 22.11], [3.92, 17.85, 22.44], [1.09, 9.8, 22.46], [0.02, 14.56, 23.94], [2.83, 13.17, 23.98], [3.72, 17.65, 24.3], [0.97, 10.12, 24.31], [3.09, 15.97, 24.65], [0.28, 11.78, 24.63], [4.01, 14.44, 24.63], [1.16, 13.34, 24.76], [5.38, 17.99, 24.97], [2.57, 9.58, 24.91], [2.87, 15.72, 46.49], [1.1, 16.4, 46.41], [5.54, 11.72, 46.44], [3.98, 17.06, 45.8], [1.05, 13.1, 45.88], [2.83, 12.38, 45.8], [5.41, 15.19, 45.72], [3.8, 14.07, 46.09], [2.71, 15.36, 43.6], [4.16, 16.76, 43.89], [1.17, 13.7, 43.84], [2.54, 12.31, 43.76], [0.01, 15.15, 43.83], [1.21, 16.61, 43.67], [5.7, 12.04, 43.47], [4.1, 13.86, 43.6], [5.45, 15.15, 41.76], [4.01, 16.81, 41.68], [2.7, 12.29, 41.72], [3.9, 13.74, 41.63], [1.41, 16.76, 41.66], [2.69, 15.19, 41.56], [5.47, 12.28, 41.53], [1.19, 13.73, 41.54], [5.52, 15.28, 39.66], [4.17, 13.63, 39.67], [1.22, 16.88, 39.59], [2.68, 15.52, 39.57], [5.52, 12.0, 39.55], [4.14, 16.88, 39.53], [2.67, 12.11, 39.47], [1.2, 13.62, 39.45], [5.57, 12.3, 37.6], [4.11, 13.81, 37.57], [2.65, 15.18, 37.52], [1.25, 13.92, 37.49], [4.1, 16.54, 37.47], [5.56, 15.17, 37.45], [2.61, 12.29, 37.38], [1.26, 16.78, 37.39], [5.57, 12.19, 35.52], [1.31, 13.62, 35.51], [4.08, 16.89, 35.48], [5.32, 15.25, 35.41], [2.88, 12.19, 35.41], [4.09, 13.62, 35.34], [2.77, 15.27, 35.32], [1.32, 16.89, 35.32], [2.6, 12.1, 33.43], [1.15, 13.72, 33.42], [5.54, 15.36, 33.4], [1.04, 16.8, 33.34], [4.31, 13.74, 33.33], [5.55, 12.1, 33.26], [2.62, 15.37, 33.23], [4.06, 16.8, 33.23], [2.66, 12.15, 31.36], [1.33, 16.69, 31.38], [4.06, 13.78, 31.33], [5.5, 12.34, 31.3], [2.67, 15.04, 31.28], [1.28, 13.78, 31.28], [5.52, 15.13, 31.27], [4.1, 16.62, 31.16], [2.77, 15.33, 29.33], [1.28, 16.86, 29.24], [5.44, 12.15, 29.29], [4.06, 16.96, 29.21], [1.2, 13.34, 29.37], [2.68, 12.15, 29.13], [5.58, 15.09, 29.07], [4.08, 13.63, 29.27], [2.76, 15.68, 26.53], [4.29, 16.6, 27.29], [1.41, 13.92, 26.53], [2.4, 11.91, 27.12], [0.08, 15.22, 27.22], [1.25, 16.65, 27.12], [5.32, 11.82, 26.44], [4.42, 14.04, 26.39], [2.87, 9.58, 46.49], [1.1, 10.26, 46.41], [5.54, 5.57, 46.44], [3.98, 10.92, 45.8], [1.05, 6.96, 45.88], [2.83, 6.23, 45.8], [5.41, 9.04, 45.72], [3.8, 7.93, 46.09], [2.71, 9.21, 43.6], [4.16, 10.62, 43.89], [1.17, 7.56, 43.84], [2.54, 6.17, 43.76], [0.01, 9.01, 43.83], [1.21, 10.46, 43.67], [5.7, 5.9, 43.47], [4.1, 7.71, 43.6], [5.45, 9.0, 41.76], [4.01, 10.66, 41.68], [2.7, 6.15, 41.72], [3.9, 7.6, 41.63], [1.41, 10.62, 41.66], [2.69, 9.05, 41.56], [5.47, 6.13, 41.53], [1.19, 7.59, 41.54], [5.52, 9.14, 39.66], [4.17, 7.49, 39.67], [1.22, 10.74, 39.59], [2.68, 9.38, 39.57], [5.52, 5.85, 39.55], [4.14, 10.74, 39.53], [2.67, 5.97, 39.47], [1.2, 7.47, 39.45], [5.57, 6.16, 37.6], [4.11, 7.66, 37.57], [2.65, 9.04, 37.52], [1.25, 7.78, 37.49], [4.1, 10.39, 37.47], [5.56, 9.03, 37.45], [2.61, 6.14, 37.38], [1.26, 10.64, 37.39], [5.57, 6.05, 35.52], [1.31, 7.48, 35.51], [4.08, 10.75, 35.48], [5.32, 9.11, 35.41], [2.88, 6.05, 35.41], [4.09, 7.48, 35.34], [2.77, 9.12, 35.32], [1.32, 10.75, 35.32], [2.6, 5.96, 33.43], [1.15, 7.58, 33.42], [5.54, 9.22, 33.4], [1.04, 10.66, 33.34], [4.31, 7.59, 33.33], [5.55, 5.96, 33.26], [2.62, 9.23, 33.23], [4.06, 10.66, 33.23], [2.66, 6.12, 31.32], [1.29, 10.57, 31.39], [4.05, 7.66, 31.27], [5.52, 6.34, 31.23], [2.66, 8.95, 31.25], [1.28, 7.66, 31.21], [5.52, 9.07, 31.13], [4.03, 10.56, 31.17], [2.67, 9.27, 29.33], [1.19, 10.68, 29.11], [5.48, 5.96, 29.12], [4.09, 10.85, 29.16], [1.27, 7.42, 29.14], [2.68, 5.95, 29.03], [5.42, 9.27, 29.09], [4.06, 7.68, 29.07], [2.64, 9.32, 26.85], [4.04, 10.64, 27.24], [1.17, 7.68, 27.2], [2.69, 6.74, 26.8], [5.58, 9.0, 27.07], [1.05, 10.55, 27.05], [0.12, 6.08, 27.16], [4.1, 7.83, 27.17], [2.87, 3.44, 46.49], [1.1, 4.12, 46.41], [5.54, 17.86, 46.44], [3.98, 4.77, 45.8], [1.05, 0.82, 45.88], [2.83, 0.09, 45.8], [5.41, 2.9, 45.72], [3.8, 1.78, 46.09], [2.71, 3.07, 43.6], [4.16, 4.48, 43.89], [1.17, 1.41, 43.84], [2.54, 0.03, 43.76], [0.01, 2.87, 43.83], [1.21, 4.32, 43.67], [5.7, 18.18, 43.47], [4.1, 1.57, 43.6], [5.45, 2.86, 41.76], [4.01, 4.52, 41.68], [2.7, 0.01, 41.72], [3.9, 1.46, 41.63], [1.41, 4.48, 41.66], [2.69, 2.9, 41.56], [5.47, 18.42, 41.53], [1.19, 1.44, 41.54], [5.52, 2.99, 39.66], [4.17, 1.35, 39.67], [1.22, 4.6, 39.59], [2.68, 3.24, 39.57], [5.52, 18.14, 39.55], [4.14, 4.59, 39.53], [2.67, 18.25, 39.47], [1.2, 1.33, 39.45], [5.57, 0.02, 37.6], [4.11, 1.52, 37.57], [2.65, 2.9, 37.52], [1.25, 1.64, 37.49], [4.1, 4.25, 37.47], [5.56, 2.89, 37.45], [2.61, 0.0, 37.38], [1.26, 4.5, 37.39], [5.57, 18.33, 35.52], [1.31, 1.34, 35.51], [4.08, 4.61, 35.48], [5.32, 2.97, 35.41], [2.88, 18.33, 35.41], [4.09, 1.34, 35.34], [2.77, 2.98, 35.32], [1.32, 4.61, 35.32], [2.6, 18.24, 33.43], [1.15, 1.44, 33.42], [5.54, 3.08, 33.4], [1.04, 4.51, 33.34], [4.31, 1.45, 33.33], [5.55, 18.24, 33.26], [2.62, 3.09, 33.23], [4.06, 4.51, 33.23], [2.66, 18.36, 31.36], [1.31, 4.41, 31.35], [4.07, 1.57, 31.26], [5.53, 0.15, 31.27], [2.66, 2.82, 31.22], [1.29, 1.55, 31.18], [5.53, 2.94, 31.13], [4.06, 4.45, 31.02], [2.72, 3.12, 29.24], [1.23, 4.59, 29.22], [5.5, 18.16, 29.31], [4.08, 4.73, 29.07], [1.23, 1.04, 29.2], [2.73, 18.23, 29.23], [5.46, 3.18, 28.89], [4.09, 1.38, 29.13], [2.63, 2.85, 27.24], [4.18, 4.44, 26.85], [1.17, 1.39, 27.32], [2.63, 0.26, 26.81], [5.57, 2.62, 27.0], [1.19, 4.25, 26.66], [5.63, 18.08, 26.85], [4.08, 1.55, 27.14]], "largest_force_eV_per_A": 0.07}, "run_times": ["structure search with the learned potential PET-MAD and D3 (384 atoms): 2,634 s on 16 vCPUs (Intel Xeon).", "r²SCAN+rVV10 potentials and edges of a bulk crystal in our DFT code, 2 runs (24 to 32 atoms): 7 to 25 s each on 16 vCPUs (AMD EPYC).", "HSE06 band edges of a bulk crystal in our DFT code, 2 runs (24 to 32 atoms): 13 to 18 s each on 60 vCPUs (AMD EPYC).", "r²SCAN+rVV10 relaxation of a slab in our DFT code, 3 runs (384 atoms): 617 to 726 s each on 60 vCPUs (AMD EPYC, Intel Xeon).", "r²SCAN+rVV10 single point of a slab in our DFT code, 3 runs (384 atoms): 239 to 276 s each on 60 vCPUs (AMD EPYC, Intel Xeon).", "r²SCAN+rVV10 relaxation of a slab in our DFT code, 4 runs (144 to 240 atoms): 249 to 923 s each on 16 vCPUs (Intel Xeon).", "r²SCAN+rVV10 single point of a slab in our DFT code, 4 runs (144 to 240 atoms): 118 to 224 s each on 16 vCPUs (Intel Xeon)."]}